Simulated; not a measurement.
{"formula": "Ba3Lu2UO9", "space_group": "P-3m1", "property": "effective masses", "method": {"name": "r²SCAN without spin–orbit coupling or phonons, as the bare bands' conductivity masses, averaged over each edge's carriers at 300 K", "program": "The DFT code and BoltzTraP2 26.3.1"}, "notes": ["A carrier's mass is the harmonic mean over directions.", "The distance to the next band is the least at one k-point, among the states within 0.1 eV of the edge.", "A density-of-states mass gives the effective density of states at 300 K, and can lie under the conductivity mass where a band isn't parabolic.", "r²SCAN puts lutetium's filled 4f level too high, so it may form the valence top here or mix into it, where a real crystal's doesn't.", "Values are capped at 50 mₑ. A heavier mass is only rough, and the interpolation's noise can make it far too light.", "In reality an actinide's 5f bands are much changed by spin–orbit coupling and by correlation, which are left out, so the figures for any edge that is made of them are only a rough guide.", "The remaining notes are on the crystal's structure and ground state.", "Where empty 5f levels set the gap, that in r²SCAN can be far narrower than a hybrid functional's, and we haven't tested it against measurement.", "With spin–orbit coupling a gap in r²SCAN is usually too narrow, so it needn't be nearer the real one than the gap without."], "caution": "Some of these results are doubtful; see the notes after them.", "structure": {"cell": {"a": 6.091, "c": 7.496}, "sites": [["Ba", "1a", 0, 0, 0], ["Ba", "2d", "1/3", "2/3", 0.3074], ["Lu", "2d", "1/3", "2/3", 0.8394], ["U", "1b", 0, 0, 0.5], ["O", "3e", 0.5, 0, 0], ["O", "6i", 0.1608, 0.8392, 0.6607]], "relaxed_in": "r²SCAN", "starting_structure": "a guess, made by putting other elements into another crystal's structure, and relaxing or resizing it with learned potentials"}, "values": {"electron_mass_mₑ": "over 50", "electron_masses_by_direction_mₑ": {"in the ab plane": "over 50", "along c": 33}, "electron_density_of_states_mass_mₑ": 31, "effective_density_of_conduction_states_at_300_K_per_cm3": 4.4e+21, "conduction_bottom_at": "H", "distance_to_the_next_conduction_band_eV": 0.78, "hole_mass_mₑ": 1.9, "hole_masses_by_direction_mₑ": {"in the ab plane": 1.7, "along c": 2.2}, "hole_density_of_states_mass_mₑ": 6.6, "effective_density_of_valence_states_at_300_K_per_cm3": 4.3e+20, "valence_top_at": "L", "distance_to_the_next_valence_band_eV": 0.0}, "ground_state": {"method": "r²SCAN", "program": "dft", "energy_above_hull_meV_per_atom": 0, "magnetic_order": "none"}, "notes_on_the_results": {"notes": ["The conduction band comes within 0.02 eV of its bottom at L too.", "Electrons, whose edge lies at H: 1400 mₑ in the ab plane and 32.7 along c, with a harmonic mean of 94. Their band comes within 0.02 eV of that edge at L, where the gap counts as direct. Their density-of-states mass, with all bands and valleys, is 31.3 mₑ. At the edge's own wavevector, the next band lies 0.83 eV higher. Among the states within 0.1 eV of the edge, that vertical distance falls to about 0.78 eV.", "The gap of these bands, 1.78 eV, is well under HSE06's with spin–orbit coupling, 3.35, so their edges may be other states than the real ones, or have other shapes."], "on_the_method": {"known_error": "We have no test on bands as narrow as its electrons', whose masses depend strongly on the functional, and whose real carriers often hop as small polarons."}}, "run_times": {"this_property": ["r²SCAN single point with band energies (15 atoms, 36 k-points, bands at 38 k-points): 25 s on 4 vCPUs (AMD EPYC).", "r²SCAN single point with band energies, 4 runs (15 atoms, 36 k-points): from 13 s (bands at 225 k-points) to 29 s (bands at 320 k-points) on 16 vCPUs (AMD EPYC), summing to 84 s.", "BoltzTraP2, band interpolation and Boltzmann transport (15 atoms, 5 bands, 487 irreducible k-points): 5 s on 4 vCPUs (Intel Xeon).", "Together these used 24 vCPU-minutes."]}}